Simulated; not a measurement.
{"formula": "Ba7Al(BO3)6", "space_group": "R-3", "property": "orbital make-up of the electronic states", "method": {"name": "r²SCAN, with Löwdin's projections of the states", "program": "our DFT code", "known_error": "In our tests on 61 crystals, our DFT code and VASP agreed within 0.05 eV on a centre and 1 point on a share nine times in ten, but another choice of orbitals often changes a share by 10 to 60% of itself, and typically moves a centre by 0.1 eV, or by 0.3 for an early metal's d and 0.7 for a metal's p."}, "notes": ["Our DFT code projects the states on free atoms' orbitals, made orthogonal by Löwdin's method, and our own script averages over energy, so counts and shares are approximate.", "A shell's centre is the mean energy of the middle 80% of its filled states, over all its element's atoms, and its marks are the means around their 10% and 90% points. Its count includes its share of the bonds, so a formally empty shell has one too.", "What a shell has below the lowest energy that is counted, as in the 2s bands of N, O and F, is left out, so its count can be short.", "Energies are from the Fermi level, and states are counted down to −12 eV, or −17 for Ba 5p. A shell may have gaps between its marks, so its centre is a mean and needn't be a level. Weight in a distant band can pull a mark far out, and the centre too.", "Densities of states are of both spins, and are converged to about 5%, except beside narrow peaks and in dips. Those at the Fermi level are averaged over about 0.1 eV, so beside a steep edge they take in its tail.", "The rest of the states lies in shells that aren't named, such as most elements' outer s, or in no orbital, as between the atoms. Most metals' empty p shells aren't projected on, so their neighbours' counts and shares take in part of that weight.", "The empty d shell of Ba is projected on for the shares, and not for the counts.", "The d shell of Ba is wide enough to take in part of the neighbours' states, so its weight at the Fermi level can be too high.", "These states are calculated without spin–orbit coupling, which would split Ba 5p.", "The remaining notes are on the crystal's structure and ground state.", "Without a U, r²SCAN can turn an insulating oxide or halide with moments into a metal.", "r²SCAN can give a metal moments that are too large, or that the real one lacks, and can choose the wrong order."], "caution": "The crystal's structure or ground state is in some doubt; see the notes after the results.", "values": {"filled_shells": {"Ba 5p": {"electrons_per_atom": 5.9, "centre_eV": -10.46, "lower_mark_eV": -10.7, "upper_mark_eV": -9.1}, "Al 3p": {"electrons_per_atom": 0.8, "centre_eV": -5.07, "lower_mark_eV": -7.2, "upper_mark_eV": -1.8}, "B 2p": {"electrons_per_atom": 1.1, "centre_eV": -3.9, "lower_mark_eV": -6.1, "upper_mark_eV": -3.0}, "O 2p": {"electrons_per_atom": 5.1, "centre_eV": -2.34, "lower_mark_eV": -5.3, "upper_mark_eV": -0.5}}, "states_at_the_fermi_level_per_eV_per_atom": 0.37, "mean_states_per_eV_per_atom_in_ranges_from_the_fermi_level": {"−1.5 to 0 eV": 0.92, "−0.3 to 0 eV": 0.65, "0 to 0.3 eV": 0.1, "0 to 1.5 eV": 0.02}, "shares_at_the_fermi_level_percent": {"O 2p": 94, "Ba 5d": 3, "the rest": 3}, "states_at_the_fermi_level_per_eV_per_atom_of_its_element": {"Ba 5d": 0.048, "Al 3p": 0.007, "B 2p": 0.004, "O 2p": 0.62}}, "structure": {"cell": {"a": 13.037, "c": 9.512}, "sites": [["Ba", "3a", 0, 0, 0], ["Ba", "18f", 0.0424, 0.4725, 0.2984], ["Al", "3b", 0, 0, 0.5], ["B", "18f", 0.0587, 0.1884, 0.2575], ["O", "18f", 0.0087, 0.2535, 0.2116], ["O", "18f", 0.0351, 0.1396, 0.3917], ["O", "18f", 0.0382, 0.8637, 0.1727]], "relaxed_in": "r²SCAN", "starting_structure": "a guess, made by putting other elements into another crystal's structure, and relaxing or resizing it with learned potentials"}, "ground_state": {"method": "r²SCAN", "program": "our DFT code", "energy_above_hull_meV_per_atom": 11, "magnetic_order": "ferromagnetic", "kind_of_order_is_decided_in_this_method": false}, "notes_on_the_results": {"notes": ["Within 1.5 eV of the Fermi level the density of states, per eV and atom and averaged over about 0.1 eV, is highest (1.56) at −1.10 eV. It stays above half of that from −1.53 to −0.78 eV, which reaches beyond those 1.5 eV. Within 1.5 eV of the Fermi level it is lowest (0.000) at the upper end of that range.", "The remaining notes are on the crystal's structure and ground state.", "The magnetic order is undecided, since no order with opposed spins was tried.", "The ground state's Fermi level lies less than 0.1 eV below a gap of about 5.1 eV, with 1 hole between them for every 32 atoms. A functional without exact exchange, or a high symmetry, can spread out a carrier that the real crystal traps."]}, "run_times": {"this_property": ["Our DFT code, r²SCAN single point with density of states, 2 runs (32 atoms, 5×5×5 k-mesh, 9×9×9 k-mesh for the density of states, spin-polarised): 2.3 to 2.6 min each on 16 vCPUs (AMD EPYC).", "Of these, the runs added for the analysis of the shells (methods run: r²SCAN) used 42 vCPU-minutes.", "Of these, the runs added for the analysis of the Fermi level (methods run: r²SCAN) used 37 vCPU-minutes.", "A calculation may also rest on runs that weren't added for it."]}}